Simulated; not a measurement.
{"material": "Cmc2₁ BaZnF₄(010) on P4₂/mnm TiO₂(110)", "family": "junctions of semiconductors and insulators", "design": {"substrate": "TiO2", "film": "BaZnF4", "fit": 1}, "method": "One abrupt interface between two stoichiometric slabs in vacuum, at 0 K, with the film strained to the substrate. Indices are on the axes of each space group's standard setting. Each crystal was relaxed beforehand in r²SCAN+rVV10 in VASP. The learned potential PET-MAD ranked its faces and endings, and with D3 chose the arrangement, and but for magnetic metals and some other magnets set the film's thinning and inner displacements and each slab's far face, which DFT holds as they are. r²SCAN+rVV10 in our DFT code (PAW, 480 eV, dipole correction) relaxed up to 6 Å on each side of the interface, and the same atoms of each slab alone, for up to three pairs of endings. The values are those of the pair with the highest work of separation less the cost of its two cuts, which is the potential's less what the bare slabs gain in DFT. Band edges are those of the unstrained bulk crystals in HSE06, plus any spin–orbit shift from r²SCAN in VASP, lined up by the atoms' potentials in each slab's middle, and followed to the interface along any field there.", "check_against_measurements": {"summary": "The valence offsets were compared with published measurements on 103 pairs, whatever face was measured, and the conduction offsets on 40, many of them derived from measured gaps. They were 0.91 and 0.93 eV off (root mean square). Half of the valence offsets were within 0.38 eV, but 19 missed by over 1 eV, and the worst by 3.9 eV. Sorted afterwards, those with a face that is said to be made neutral by a partly filled plane, or with a warning of a field, did no better than predicting no change, and those with a gap of over 6 eV were about 1.2 eV off. The work and the dipole are unchecked. About a fifth of the library was added after this comparison: most of its magnets, ordered alloys and semimetals, every crystal of over 24 atoms, and those with Pr, Nd or a noble gas.", "properties": {"valence offset": {"bar": "missed, with a mean error in a change of 0.92 eV, against a bar of 0.35 and 1.76 for predicting no change", "least_change_taken_as_resolved": "0.95 eV"}, "conduction offset": {"bar": "missed, with a mean error in a change of 0.70 eV, against a bar of 0.35 and 1.42 for predicting no change", "least_change_taken_as_resolved": "0.95 eV"}}}, "known_limit": "Our DFT code often warns that a k-mesh, which is shifted off Γ, lacks the crystal's symmetry. For 107 bulk crystals with that warning, the HSE06 gaps were within 0.1 eV of VASP's. Its effect on the slabs is untested.", "warnings": ["Nothing tests how far the two crystals would react in time, or whether this interface could be grown. Other faces, endings or oxygen contents can give very different values."], "substrate": {"formula": "TiO2", "space_group": "P4_2/mnm", "lattice_lengths_A": [4.587, 4.587, 2.957], "face": "(110)", "cells_in_the_ending": 1, "outer_planes_before_relaxing": "O, Ti₂O₂ at 1.3 Å, O at 2.5 Å", "on_the_relaxed_bare_face": "each element's outermost atom lies at a depth of 0.0 Å for O and 1.1 Å for Ti", "hse06_gap_eV": 3.37, "r2scan_rvv10_gap_without_spin_orbit_coupling_eV": 2.21, "spin_orbit_coupling_included": false, "bare_ionisation_energy_eV": 8.07, "bare_electron_affinity_eV": 4.69}, "film": {"formula": "BaZnF4", "space_group": "Cmc2_1", "lattice_lengths_A": [4.213, 14.326, 5.765], "face": "(010)", "cells_in_the_ending": 1, "outer_planes_before_relaxing": "F, F at 0.4 Å, Ba at 0.8 Å, ZnF at 1.7 Å", "on_the_relaxed_bare_face": "each element's outermost atom lies at a depth of 0.0 Å for F, 0.9 Å for Ba and 1.4 Å for Zn", "note": "The lattice lengths are the unstrained crystal's, and the bare levels the strained film's.", "hse06_gap_eV": 7.17, "r2scan_rvv10_gap_without_spin_orbit_coupling_eV": 5.39, "spin_orbit_coupling_included": true, "bare_ionisation_energy_eV": 8.94, "bare_electron_affinity_eV": 1.78}, "fit": "3 cells of BaZnF₄(010) on 4 of TiO₂(110), with [001] along [001], in 76.7 Å² and 252 atoms; the film is strained by +2.7% and +2.6% in the plane and −2.2% along its normal", "values": {"valence_offset_eV": -2.06, "conduction_offset_eV": 1.73, "work_of_separation_J_per_m2": 0.48, "shortest_distance_across_A": 2.12, "interface_dipole_eV": -1.18, "alignment": "straddling (type I), with the lower conduction edge in TiO₂ and the higher valence edge in TiO₂"}, "standard_errors": {}, "definitions": {"valence_offset_eV": "The film's valence edge less the substrate's.", "conduction_offset_eV": "The film's conduction edge less the substrate's.", "work_of_separation_J_per_m2": "The energy to part the interface into two relaxed slabs, with the film still strained.", "shortest_distance_across_A": "The shortest distance between an atom of the substrate and one of the film.", "interface_dipole_eV": "How far joining raises the film's levels against the substrate's, from where a common vacuum level puts them."}, "search": ["the learned potential PET-MAD, with D3's dispersion, relaxed 32 placings, and has a work of separation of 0.52 J/m² for this one", "TiO₂ ends, before relaxing and in one cell of its face, in O, Ti₂O₂ at 1.3 Å, O at 2.5 Å", "BaZnF₄ ends, before relaxing and in one cell of its face, in F, F at 0.4 Å, Ba at 0.8 Å, ZnF at 1.7 Å"], "other_endings": [], "bonding": "shortest distance across 2.12 Å (F–Ti, the film's atom first); contacts within 1.17 times their covalent radii and 0.7 Å of both atoms' shortest: F–Ti 2.6 per nm² at 2.12–2.25 Å, Ba–O 5.2 per nm² at 2.72–2.84 Å, Ba–Ti 1.3 per nm² at 4.37 Å", "structure": {"cell_A": [[5.915, 0.0, 0.0], [0.0, 12.975, 0.0], [0.0, 0.0, 53.76]], "symbols": "O Ti Ti O O O O Ti Ti O O O O Ti Ti O O O O Ti Ti O O O O Ti Ti O O O O Ti Ti O O O O Ti Ti O O O O Ti Ti O O O O Ti Ti O O O O Ti Ti O O O O Ti Ti O O O O Ti Ti O O O O Ti Ti O O O O Ti Ti O O O O Ti Ti O O O O Ti Ti O O O O Ti Ti O O O O Ti Ti O O O O Ti Ti O O O O Ti Ti O O O O Ti Ti O O O O Ti Ti O O O O Ti Ti O O O O Ti Ti O O O F F Ba Zn F F F F Zn Ba F F F F Ba Zn F F F F Zn Ba F F F F Ba Zn F F F F Zn Ba F F F F Ba Zn F F F F Zn Ba F F F F Ba Zn F F F F Zn Ba F F F F Ba Zn F F F F Zn Ba F F F F Ba Zn F F F F Zn Ba F F F F Ba Zn F F F F Zn Ba F F F F Ba Zn F F F F Zn Ba F F", "substrate_atoms": 144, "positions_from_the_learned_potential_A": [[0.01, 12.97, 7.09], [0.0, 3.24, 8.55], [1.5, 0.0, 8.15], [1.48, 2.03, 8.22], [1.48, 4.46, 8.23], [0.0, 0.0, 9.63], [0.0, 3.24, 10.34], [0.01, 12.97, 11.48], [1.48, 3.24, 11.7], [1.48, 5.19, 11.59], [1.48, 1.3, 11.59], [0.0, 3.24, 12.88], [0.0, 0.0, 13.58], [0.0, 3.24, 14.85], [1.48, 0.0, 14.85], [1.48, 1.97, 14.85], [1.48, 4.51, 14.85], [0.0, 0.0, 16.12], [0.0, 3.24, 16.83], [0.0, 0.0, 18.1], [1.48, 3.24, 18.1], [1.48, 5.22, 18.1], [1.48, 1.27, 18.1], [0.0, 3.24, 19.37], [0.0, 0.0, 20.07], [5.91, 3.3, 21.41], [1.47, 0.07, 21.25], [1.48, 1.94, 21.32], [1.48, 4.52, 21.35], [5.91, 0.01, 22.64], [5.91, 3.18, 23.28], [0.04, 12.97, 24.44], [1.46, 3.28, 24.75], [1.48, 5.24, 24.59], [1.51, 1.23, 24.68], [5.86, 3.39, 25.79], [0.01, 6.48, 7.09], [0.0, 9.73, 8.55], [1.5, 6.49, 8.15], [1.48, 8.51, 8.22], [1.48, 10.95, 8.23], [0.0, 6.49, 9.63], [0.0, 9.73, 10.34], [0.01, 6.49, 11.48], [1.48, 9.73, 11.7], [1.48, 11.67, 11.59], [1.48, 7.79, 11.59], [0.0, 9.73, 12.88], [0.0, 6.49, 13.58], [0.0, 9.73, 14.85], [1.48, 6.49, 14.85], [1.48, 8.46, 14.85], [1.48, 11.0, 14.85], [0.0, 6.49, 16.12], [0.0, 9.73, 16.83], [0.0, 6.49, 18.1], [1.48, 9.73, 18.1], [1.48, 11.71, 18.1], [1.48, 7.76, 18.1], [0.0, 9.73, 19.37], [0.0, 6.49, 20.07], [5.9, 9.8, 21.41], [1.45, 6.57, 21.32], [1.48, 8.46, 21.34], [1.48, 11.04, 21.33], [0.0, 6.5, 22.62], [5.91, 9.78, 23.28], [5.9, 6.48, 24.53], [1.45, 9.69, 24.76], [1.5, 11.73, 24.66], [1.48, 7.72, 24.61], [5.86, 9.58, 25.79], [2.97, 12.97, 7.09], [2.96, 3.24, 8.55], [4.45, 0.0, 8.15], [4.44, 2.03, 8.22], [4.44, 4.46, 8.23], [2.96, 0.0, 9.63], [2.96, 3.24, 10.34], [2.97, 12.97, 11.48], [4.44, 3.24, 11.7], [4.44, 5.19, 11.59], [4.44, 1.3, 11.59], [2.96, 3.24, 12.88], [2.96, 0.0, 13.58], [2.96, 3.24, 14.85], [4.44, 0.0, 14.85], [4.44, 1.97, 14.85], [4.44, 4.51, 14.85], [2.96, 0.0, 16.12], [2.96, 3.24, 16.83], [2.96, 0.0, 18.1], [4.44, 3.24, 18.1], [4.44, 5.22, 18.1], [4.44, 1.27, 18.1], [2.96, 3.24, 19.37], [2.96, 0.0, 20.07], [2.94, 3.31, 21.41], [4.43, 0.08, 21.25], [4.44, 1.94, 21.32], [4.43, 4.52, 21.35], [2.97, 0.0, 22.6], [2.95, 3.19, 23.27], [2.96, 12.97, 24.4], [4.42, 3.21, 24.61], [4.43, 5.24, 24.61], [4.44, 1.21, 24.78], [2.97, 3.36, 25.78], [2.97, 6.48, 7.09], [2.96, 9.73, 8.55], [4.45, 6.49, 8.15], [4.44, 8.51, 8.22], [4.44, 10.95, 8.23], [2.96, 6.49, 9.63], [2.96, 9.73, 10.34], [2.97, 6.49, 11.48], [4.44, 9.73, 11.7], [4.44, 11.67, 11.59], [4.44, 7.79, 11.59], [2.96, 9.73, 12.88], [2.96, 6.49, 13.58], [2.96, 9.73, 14.85], [4.44, 6.49, 14.85], [4.44, 8.46, 14.85], [4.44, 11.0, 14.85], [2.96, 6.49, 16.12], [2.96, 9.73, 16.83], [2.96, 6.49, 18.1], [4.44, 9.73, 18.1], [4.44, 11.71, 18.1], [4.44, 7.76, 18.1], [2.96, 9.73, 19.37], [2.96, 6.49, 20.07], [2.94, 9.79, 21.4], [4.41, 6.57, 21.28], [4.44, 8.46, 21.34], [4.44, 11.04, 21.33], [2.96, 6.5, 22.62], [2.95, 9.77, 23.28], [2.95, 6.48, 24.49], [4.41, 9.75, 24.62], [4.44, 11.75, 24.77], [4.43, 7.72, 24.63], [2.97, 9.61, 25.78], [3.3, 6.46, 46.67], [0.43, 6.46, 46.19], [1.89, 8.63, 45.72], [4.63, 6.46, 45.28], [4.53, 8.63, 44.99], [2.74, 6.46, 44.19], [5.61, 6.47, 43.54], [1.48, 8.63, 42.86], [1.56, 6.46, 42.63], [4.74, 8.63, 41.88], [3.16, 6.48, 41.5], [0.35, 6.45, 41.08], [3.31, 4.3, 39.7], [0.2, 8.64, 39.28], [1.79, 6.47, 38.9], [4.52, 8.62, 38.14], [4.44, 6.46, 37.94], [2.62, 8.62, 37.28], [5.58, 4.29, 36.5], [1.48, 6.46, 35.83], [1.56, 4.29, 35.63], [4.74, 6.46, 34.87], [3.16, 8.64, 34.49], [0.35, 8.61, 34.07], [3.31, 6.46, 32.69], [0.2, 6.47, 32.28], [1.77, 8.61, 31.89], [4.54, 6.47, 31.09], [4.46, 8.56, 31.0], [2.9, 6.47, 29.84], [5.67, 6.47, 29.38], [1.53, 4.48, 28.48], [1.51, 6.47, 28.2], [4.5, 4.33, 27.96], [2.98, 6.47, 26.77], [0.04, 6.47, 26.66], [3.3, 10.79, 46.67], [0.43, 10.79, 46.19], [1.89, 12.95, 45.72], [4.63, 10.79, 45.28], [4.53, 12.95, 44.99], [2.74, 10.79, 44.19], [5.61, 10.79, 43.54], [1.48, 12.95, 42.86], [1.56, 10.79, 42.63], [4.74, 12.95, 41.88], [3.16, 10.8, 41.5], [0.35, 10.78, 41.08], [3.31, 8.62, 39.7], [0.2, 12.96, 39.28], [1.79, 10.79, 38.9], [4.52, 12.94, 38.14], [4.44, 10.79, 37.94], [2.62, 12.94, 37.28], [5.58, 8.62, 36.5], [1.48, 10.79, 35.83], [1.56, 8.61, 35.63], [4.74, 10.79, 34.87], [3.16, 12.96, 34.49], [0.35, 12.94, 34.07], [3.31, 10.78, 32.69], [0.2, 10.8, 32.28], [1.82, 12.96, 31.96], [4.52, 10.7, 31.16], [4.47, 12.96, 31.01], [2.63, 10.59, 30.31], [5.71, 10.55, 29.58], [1.53, 8.46, 28.48], [1.62, 10.9, 28.62], [4.5, 8.6, 27.95], [3.41, 10.92, 27.91], [0.59, 11.57, 27.21], [3.3, 2.14, 46.67], [0.43, 2.14, 46.19], [1.89, 4.3, 45.72], [4.63, 2.14, 45.28], [4.53, 4.3, 44.99], [2.74, 2.14, 44.19], [5.61, 2.14, 43.54], [1.48, 4.3, 42.86], [1.56, 2.14, 42.63], [4.74, 4.3, 41.88], [3.16, 2.15, 41.5], [0.35, 2.13, 41.08], [3.31, 12.95, 39.7], [0.2, 4.31, 39.28], [1.79, 2.14, 38.9], [4.52, 4.29, 38.14], [4.44, 2.14, 37.94], [2.62, 4.29, 37.28], [5.58, 12.95, 36.5], [1.48, 2.14, 35.83], [1.56, 12.94, 35.63], [4.74, 2.14, 34.87], [3.16, 4.31, 34.49], [0.35, 4.29, 34.07], [3.31, 2.13, 32.69], [0.2, 2.15, 32.28], [1.77, 4.33, 31.89], [4.52, 2.24, 31.16], [4.47, 4.38, 31.0], [2.64, 2.36, 30.3], [5.7, 2.38, 29.58], [1.59, 12.96, 29.35], [1.62, 2.02, 28.61], [4.79, 12.96, 28.37], [3.4, 2.0, 27.89], [0.56, 1.4, 27.21]], "relaxed_positions_A": [[0.01, 12.97, 7.09], [0.0, 3.24, 8.55], [1.5, 0.0, 8.15], [1.48, 2.03, 8.22], [1.48, 4.46, 8.23], [0.0, 0.0, 9.63], [0.0, 3.24, 10.34], [0.01, 12.97, 11.48], [1.48, 3.24, 11.7], [1.48, 5.19, 11.59], [1.48, 1.3, 11.59], [0.0, 3.24, 12.88], [0.0, 0.0, 13.58], [0.0, 3.24, 14.85], [1.48, 0.0, 14.85], [1.48, 1.97, 14.85], [1.48, 4.51, 14.85], [0.0, 0.0, 16.12], [0.0, 3.24, 16.83], [0.0, 0.0, 18.1], [1.48, 3.24, 18.1], [1.48, 5.22, 18.1], [1.48, 1.27, 18.1], [0.0, 3.24, 19.37], [0.0, 0.0, 20.07], [5.93, 3.19, 21.4], [1.48, -0.06, 21.26], [1.48, 1.93, 21.33], [1.48, 4.52, 21.34], [5.91, -0.01, 22.64], [5.91, 3.19, 23.28], [0.04, 12.98, 24.46], [1.46, 3.28, 24.75], [1.47, 5.25, 24.62], [1.51, 1.24, 24.67], [5.86, 3.39, 25.79], [0.01, 6.48, 7.09], [0.0, 9.73, 8.55], [1.5, 6.49, 8.15], [1.48, 8.51, 8.22], [1.48, 10.95, 8.23], [0.0, 6.49, 9.63], [0.0, 9.73, 10.34], [0.01, 6.49, 11.48], [1.48, 9.73, 11.7], [1.48, 11.67, 11.59], [1.48, 7.79, 11.59], [0.0, 9.73, 12.88], [0.0, 6.49, 13.58], [0.0, 9.73, 14.85], [1.48, 6.49, 14.85], [1.48, 8.46, 14.85], [1.48, 11.0, 14.85], [0.0, 6.49, 16.12], [0.0, 9.73, 16.83], [0.0, 6.49, 18.1], [1.48, 9.73, 18.1], [1.48, 11.71, 18.1], [1.48, 7.76, 18.1], [0.0, 9.73, 19.37], [0.0, 6.49, 20.07], [5.93, 9.68, 21.4], [1.5, 6.43, 21.3], [1.48, 8.45, 21.34], [1.48, 11.03, 21.32], [-0.01, 6.48, 22.63], [5.91, 9.78, 23.28], [5.92, 6.49, 24.54], [1.46, 9.7, 24.75], [1.5, 11.75, 24.68], [1.47, 7.73, 24.61], [5.85, 9.58, 25.79], [2.97, 12.97, 7.09], [2.96, 3.24, 8.55], [4.45, 0.0, 8.15], [4.44, 2.03, 8.22], [4.44, 4.46, 8.23], [2.96, 0.0, 9.63], [2.96, 3.24, 10.34], [2.97, 12.97, 11.48], [4.44, 3.24, 11.7], [4.44, 5.19, 11.59], [4.44, 1.3, 11.59], [2.96, 3.24, 12.88], [2.96, 0.0, 13.58], [2.96, 3.24, 14.85], [4.44, 0.0, 14.85], [4.44, 1.97, 14.85], [4.44, 4.51, 14.85], [2.96, 0.0, 16.12], [2.96, 3.24, 16.83], [2.96, 0.0, 18.1], [4.44, 3.24, 18.1], [4.44, 5.22, 18.1], [4.44, 1.27, 18.1], [2.96, 3.24, 19.37], [2.96, 0.0, 20.07], [2.97, 3.2, 21.4], [4.44, -0.06, 21.26], [4.44, 1.94, 21.32], [4.43, 4.52, 21.34], [2.97, -0.01, 22.61], [2.94, 3.2, 23.27], [2.96, 12.98, 24.41], [4.42, 3.22, 24.61], [4.42, 5.25, 24.64], [4.44, 1.22, 24.77], [2.97, 3.36, 25.78], [2.97, 6.48, 7.09], [2.96, 9.73, 8.55], [4.45, 6.49, 8.15], [4.44, 8.51, 8.22], [4.44, 10.95, 8.23], [2.96, 6.49, 9.63], [2.96, 9.73, 10.34], [2.97, 6.49, 11.48], [4.44, 9.73, 11.7], [4.44, 11.67, 11.59], [4.44, 7.79, 11.59], [2.96, 9.73, 12.88], [2.96, 6.49, 13.58], [2.96, 9.73, 14.85], [4.44, 6.49, 14.85], [4.44, 8.46, 14.85], [4.44, 11.0, 14.85], [2.96, 6.49, 16.12], [2.96, 9.73, 16.83], [2.96, 6.49, 18.1], [4.44, 9.73, 18.1], [4.44, 11.71, 18.1], [4.44, 7.76, 18.1], [2.96, 9.73, 19.37], [2.96, 6.49, 20.07], [2.97, 9.68, 21.4], [4.46, 6.43, 21.32], [4.44, 8.45, 21.34], [4.43, 11.03, 21.32], [2.96, 6.48, 22.63], [2.94, 9.77, 23.27], [2.96, 6.49, 24.51], [4.42, 9.76, 24.61], [4.44, 11.76, 24.79], [4.42, 7.73, 24.64], [2.97, 9.62, 25.78], [3.29, 6.46, 46.65], [0.43, 6.46, 46.18], [1.89, 8.63, 45.7], [4.63, 6.46, 45.26], [4.52, 8.63, 44.98], [2.74, 6.46, 44.17], [5.6, 6.47, 43.52], [1.48, 8.63, 42.84], [1.55, 6.46, 42.62], [4.74, 8.63, 41.86], [3.15, 6.48, 41.48], [0.35, 6.45, 41.06], [3.3, 4.3, 39.68], [0.2, 8.64, 39.27], [1.78, 6.47, 38.88], [4.51, 8.62, 38.13], [4.43, 6.46, 37.92], [2.62, 8.62, 37.26], [5.57, 4.3, 36.48], [1.47, 6.46, 35.82], [1.56, 4.29, 35.61], [4.74, 6.46, 34.85], [3.15, 8.64, 34.47], [0.35, 8.61, 34.05], [3.3, 6.46, 32.68], [0.2, 6.48, 32.26], [1.77, 8.61, 31.88], [4.54, 6.47, 31.06], [4.45, 8.55, 30.99], [2.88, 6.48, 29.83], [5.67, 6.47, 29.36], [1.53, 4.47, 28.47], [1.51, 6.48, 28.2], [4.5, 4.32, 27.95], [2.97, 6.49, 26.77], [0.04, 6.49, 26.66], [3.29, 10.79, 46.65], [0.43, 10.79, 46.18], [1.89, 12.95, 45.7], [4.63, 10.79, 45.26], [4.52, 12.95, 44.98], [2.74, 10.79, 44.17], [5.6, 10.79, 43.52], [1.48, 12.95, 42.84], [1.55, 10.79, 42.62], [4.74, 12.95, 41.86], [3.15, 10.8, 41.48], [0.35, 10.78, 41.06], [3.3, 8.62, 39.68], [0.2, 12.96, 39.27], [1.78, 10.79, 38.88], [4.51, 12.94, 38.13], [4.43, 10.79, 37.92], [2.62, 12.94, 37.26], [5.57, 8.62, 36.48], [1.47, 10.79, 35.82], [1.56, 8.61, 35.61], [4.74, 10.79, 34.85], [3.15, 12.96, 34.47], [0.35, 12.94, 34.05], [3.3, 10.78, 32.68], [0.2, 10.8, 32.26], [1.83, 12.95, 31.94], [4.52, 10.7, 31.14], [4.47, 12.96, 31.01], [2.63, 10.58, 30.31], [5.7, 10.54, 29.56], [1.53, 8.49, 28.47], [1.62, 10.87, 28.61], [4.5, 8.6, 27.94], [3.41, 10.92, 27.91], [0.59, 11.56, 27.21], [3.29, 2.14, 46.65], [0.43, 2.14, 46.18], [1.89, 4.3, 45.7], [4.63, 2.14, 45.26], [4.52, 4.3, 44.98], [2.74, 2.14, 44.17], [5.6, 2.14, 43.52], [1.48, 4.3, 42.84], [1.55, 2.14, 42.62], [4.74, 4.3, 41.86], [3.15, 2.15, 41.48], [0.35, 2.13, 41.06], [3.3, 12.95, 39.68], [0.2, 4.31, 39.27], [1.78, 2.14, 38.88], [4.51, 4.29, 38.13], [4.43, 2.14, 37.92], [2.62, 4.29, 37.26], [5.57, 12.95, 36.48], [1.47, 2.14, 35.82], [1.56, 12.94, 35.61], [4.74, 2.14, 34.85], [3.15, 4.31, 34.47], [0.35, 4.29, 34.05], [3.3, 2.13, 32.68], [0.2, 2.15, 32.26], [1.76, 4.33, 31.87], [4.52, 2.24, 31.14], [4.46, 4.39, 30.98], [2.64, 2.37, 30.29], [5.7, 2.39, 29.56], [1.58, 12.96, 29.35], [1.62, 2.02, 28.61], [4.79, 12.95, 28.38], [3.4, 1.99, 27.88], [0.57, 1.38, 27.19]], "largest_force_eV_per_A": 0.063}, "run_times": ["structure search with the learned potential PET-MAD and D3 (252 atoms): 509 s on 16 vCPUs (Intel Xeon).", "r²SCAN+rVV10 potentials and edges of a bulk crystal in our DFT code, 2 runs (6 to 12 atoms): 4 to 6 s each on 16 vCPUs (AMD EPYC).", "HSE06 band edges of a bulk crystal in our DFT code, 2 runs (6 to 12 atoms): 6 to 31 s each on 16 vCPUs (AMD EPYC, Intel Xeon).", "r²SCAN+rVV10 relaxation of a slab in our DFT code, 3 runs (108 to 252 atoms): 175 to 1,196 s each on 16 vCPUs (AMD EPYC, Intel Xeon).", "r²SCAN+rVV10 single point of a slab in our DFT code, 3 runs (108 to 252 atoms): 53 to 280 s each on 16 vCPUs (AMD EPYC, Intel Xeon)."]}